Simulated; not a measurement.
{"series": "Diffusion of W along interfaces of Ir (fcc)", "what_changes": "the liner or cap", "about": "These values are gathered from the members' own records, and the series may have further members that aren't given here. A pair of members is compared in the methods that have both. The methods disagree on it if two put it in opposite orders, each by more than any stated margin, and it's otherwise too close to tell if one is within that margin. Signs are counted likewise. A percentage is null where the mean size is within the margin. Agreement between methods doesn't show that they're right.", "quantities": [{"quantity": "activation energy in the easiest direction, in eV", "methods_and_checks": ["r²SCAN forms and saddles in the DFT code, from a learned potential's search, with the other methods as single points on those structures, scaled to their own lattices. They're at 0 K, with one defect in a small periodic cell. Each activation energy counts from the lowest state in its own cell, so an interface that binds the mover can have a higher one than the crystal and still carry more. H, B, C, N and O were made to travel only as interstitials. Guests weren't tried inside the liner or cap. This sort missed its lab check, of activation energies along wires' interfaces. Differences between liners or caps were off by 0.39 eV, or 128% of their measured size. Real liners and caps are often amorphous, and ours are crystals."], "members": [{"member": "coincidence interface of Ir(111) with N-terminated TiN(111)", "r²SCAN": 2.49, "PBEsol": 2.76, "RPBE": 2.32}, {"member": "coincidence interface of Ir(111) with O-terminated α-quartz SiO2(0001)", "note": "For W as an interstitial, or on a site beside an interstitial Ir atom, at the interface: the host can rebuild around it into a structure that is 0.45 eV lower in r²SCAN, at the relaxations' settings. That was set aside, so its forms here are only metastable, and a route through rebuilt ones might have a lower top.", "r²SCAN": 2.62, "PBEsol": 2.82, "RPBE": 2.95}, {"member": "coincidence interface of Ir(111) with Si-terminated 3C-SiC(111)", "r²SCAN": 4.38, "PBEsol": 4.72, "RPBE": 4.14}, {"member": "coincidence interface of Ir(111) with Ta-terminated WC-type TaN(0001)", "note": "For W in place of Ir, with one Ir vacancy, at the interface: the host can rebuild around it into a structure that is 1.31 eV lower in r²SCAN, at the relaxations' settings. That was set aside, so its forms here are only metastable, and a route through rebuilt ones might have a lower top.", "r²SCAN": 4.21, "PBEsol": 4.5, "RPBE": 3.92}, {"member": "coincidence interface of Ir(111) with Ti-terminated TiN(111)", "note": "For W in place of Ir, with one Ir vacancy, at the interface: the host can rebuild around it into a structure that is 0.73 eV lower in r²SCAN, at the relaxations' settings. That was set aside, so its forms here are only metastable, and a route through rebuilt ones might have a lower top.", "r²SCAN": 4.37, "PBEsol": 4.67, "RPBE": 4.12}], "agreement": {"margin": 0.05, "all methods": {"on_each_member's_sign": {"agree": 5, "disagree": 0}, "on_each_pair's_order": {"agree": 9, "disagree": 0, "too_close_to_tell": 1}}, "PBEsol against r²SCAN": {"on_each_member's_sign": {"agree": 5, "disagree": 0}, "on_each_pair's_order": {"agree": 9, "disagree": 0, "too_close_to_tell": 1}, "mean_difference": 0.28, "mean_absolute_difference_as_percent_of_the_mean_size": 7.7, "mean_absolute_difference_in_changes_between_members_as_percent_of_their_mean_size": 5.6}, "RPBE against r²SCAN": {"on_each_member's_sign": {"agree": 5, "disagree": 0}, "on_each_pair's_order": {"agree": 9, "disagree": 0, "too_close_to_tell": 1}, "mean_difference": -0.124, "mean_absolute_difference_as_percent_of_the_mean_size": 7.1, "mean_absolute_difference_in_changes_between_members_as_percent_of_their_mean_size": 23.9}}}, {"quantity": "segregation energy of the lowest state, in eV (negative where it's bound)", "methods_and_checks": ["r²SCAN forms and saddles in the DFT code, from a learned potential's search, with the other methods as single points on those structures, scaled to their own lattices. They're at 0 K, with one defect in a small periodic cell. Each activation energy counts from the lowest state in its own cell, so an interface that binds the mover can have a higher one than the crystal and still carry more. H, B, C, N and O were made to travel only as interstitials. Guests weren't tried inside the liner or cap. This sort missed its lab check, of activation energies along wires' interfaces. Differences between liners or caps were off by 0.39 eV, or 128% of their measured size. Real liners and caps are often amorphous, and ours are crystals."], "members": [{"member": "coincidence interface of Ir(111) with N-terminated TiN(111)", "r²SCAN": -0.5, "RPBE": -0.35}, {"member": "coincidence interface of Ir(111) with O-terminated α-quartz SiO2(0001)", "note": "For W as an interstitial, or on a site beside an interstitial Ir atom, at the interface: the host can rebuild around it into a structure that is 0.45 eV lower in r²SCAN, at the relaxations' settings. That was set aside, so its forms here are only metastable, and a route through rebuilt ones might have a lower top.", "r²SCAN": -1.37, "PBEsol": -1.25, "RPBE": -1.32}, {"member": "coincidence interface of Ir(111) with Si-terminated 3C-SiC(111)", "r²SCAN": -0.05, "PBEsol": -0.07, "RPBE": -0.06}, {"member": "coincidence interface of Ir(111) with Ta-terminated WC-type TaN(0001)", "note": "For W in place of Ir, with one Ir vacancy, at the interface: the host can rebuild around it into a structure that is 1.31 eV lower in r²SCAN, at the relaxations' settings. That was set aside, so its forms here are only metastable, and a route through rebuilt ones might have a lower top.", "r²SCAN": 0.16, "PBEsol": 0.13, "RPBE": 0.14}, {"member": "coincidence interface of Ir(111) with Ti-terminated TiN(111)", "note": "For W in place of Ir, with one Ir vacancy, at the interface: the host can rebuild around it into a structure that is 0.73 eV lower in r²SCAN, at the relaxations' settings. That was set aside, so its forms here are only metastable, and a route through rebuilt ones might have a lower top.", "r²SCAN": 0.25, "PBEsol": 0.18, "RPBE": 0.21}]}, {"quantity": "activation energy in the easiest direction less the perfect crystal's, in eV", "methods_and_checks": ["r²SCAN forms and saddles in the DFT code, from a learned potential's search, with the other methods as single points on those structures, scaled to their own lattices. They're at 0 K, with one defect in a small periodic cell. Each activation energy counts from the lowest state in its own cell, so an interface that binds the mover can have a higher one than the crystal and still carry more. H, B, C, N and O were made to travel only as interstitials. Guests weren't tried inside the liner or cap. This sort missed its lab check, of activation energies along wires' interfaces. Differences between liners or caps were off by 0.39 eV, or 128% of their measured size. Real liners and caps are often amorphous, and ours are crystals."], "members": [{"member": "coincidence interface of Ir(111) with N-terminated TiN(111)", "r²SCAN": -2.37, "PBEsol": -2.4, "RPBE": -2.26}, {"member": "coincidence interface of Ir(111) with O-terminated α-quartz SiO2(0001)", "note": "For W as an interstitial, or on a site beside an interstitial Ir atom, at the interface: the host can rebuild around it into a structure that is 0.45 eV lower in r²SCAN, at the relaxations' settings. That was set aside, so its forms here are only metastable, and a route through rebuilt ones might have a lower top.", "r²SCAN": -2.24, "PBEsol": -2.34, "RPBE": -1.63}, {"member": "coincidence interface of Ir(111) with Si-terminated 3C-SiC(111)", "r²SCAN": -0.48, "PBEsol": -0.44, "RPBE": -0.44}, {"member": "coincidence interface of Ir(111) with Ta-terminated WC-type TaN(0001)", "note": "For W in place of Ir, with one Ir vacancy, at the interface: the host can rebuild around it into a structure that is 1.31 eV lower in r²SCAN, at the relaxations' settings. That was set aside, so its forms here are only metastable, and a route through rebuilt ones might have a lower top.", "r²SCAN": -0.66, "PBEsol": -0.66, "RPBE": -0.66}, {"member": "coincidence interface of Ir(111) with Ti-terminated TiN(111)", "note": "For W in place of Ir, with one Ir vacancy, at the interface: the host can rebuild around it into a structure that is 0.73 eV lower in r²SCAN, at the relaxations' settings. That was set aside, so its forms here are only metastable, and a route through rebuilt ones might have a lower top.", "r²SCAN": -0.49, "PBEsol": -0.49, "RPBE": -0.46}], "agreement": {"margin": 0.05, "all methods": {"on_each_member's_sign": {"agree": 5, "disagree": 0}, "on_each_pair's_order": {"agree": 9, "disagree": 0, "too_close_to_tell": 1}}, "PBEsol against r²SCAN": {"on_each_member's_sign": {"agree": 5, "disagree": 0}, "on_each_pair's_order": {"agree": 9, "disagree": 0, "too_close_to_tell": 1}, "mean_difference": -0.018, "mean_absolute_difference_as_percent_of_the_mean_size": 2.7, "mean_absolute_difference_in_changes_between_members_as_percent_of_their_mean_size": 5.6}, "RPBE against r²SCAN": {"on_each_member's_sign": {"agree": 5, "disagree": 0}, "on_each_pair's_order": {"agree": 9, "disagree": 0, "too_close_to_tell": 1}, "mean_difference": 0.158, "mean_absolute_difference_as_percent_of_the_mean_size": 12.7, "mean_absolute_difference_in_changes_between_members_as_percent_of_their_mean_size": 23.5}}}, {"quantity": "activation energy of that mover's dilute flux in the easiest direction less the perfect crystal's, in eV (with the segregation energy counted)", "methods_and_checks": ["r²SCAN forms and saddles in the DFT code, from a learned potential's search, with the other methods as single points on those structures, scaled to their own lattices. They're at 0 K, with one defect in a small periodic cell. Each activation energy counts from the lowest state in its own cell, so an interface that binds the mover can have a higher one than the crystal and still carry more. H, B, C, N and O were made to travel only as interstitials. Guests weren't tried inside the liner or cap. This sort missed its lab check, of activation energies along wires' interfaces. Differences between liners or caps were off by 0.39 eV, or 128% of their measured size. Real liners and caps are often amorphous, and ours are crystals."], "members": [{"member": "coincidence interface of Ir(111) with N-terminated TiN(111)", "r²SCAN": -2.87, "PBEsol": -3.45, "RPBE": -2.6}, {"member": "coincidence interface of Ir(111) with O-terminated α-quartz SiO2(0001)", "note": "For W as an interstitial, or on a site beside an interstitial Ir atom, at the interface: the host can rebuild around it into a structure that is 0.45 eV lower in r²SCAN, at the relaxations' settings. That was set aside, so its forms here are only metastable, and a route through rebuilt ones might have a lower top.", "r²SCAN": -3.61, "PBEsol": -3.59, "RPBE": -2.95}, {"member": "coincidence interface of Ir(111) with Si-terminated 3C-SiC(111)", "r²SCAN": -0.54, "PBEsol": -0.51, "RPBE": -0.5}, {"member": "coincidence interface of Ir(111) with Ta-terminated WC-type TaN(0001)", "note": "For W in place of Ir, with one Ir vacancy, at the interface: the host can rebuild around it into a structure that is 1.31 eV lower in r²SCAN, at the relaxations' settings. That was set aside, so its forms here are only metastable, and a route through rebuilt ones might have a lower top.", "r²SCAN": -0.5, "PBEsol": -0.53, "RPBE": -0.52}, {"member": "coincidence interface of Ir(111) with Ti-terminated TiN(111)", "note": "For W in place of Ir, with one Ir vacancy, at the interface: the host can rebuild around it into a structure that is 0.73 eV lower in r²SCAN, at the relaxations' settings. That was set aside, so its forms here are only metastable, and a route through rebuilt ones might have a lower top.", "r²SCAN": -0.24, "PBEsol": -0.31, "RPBE": -0.26}], "agreement": {"margin": 0.05, "all methods": {"on_each_member's_sign": {"agree": 5, "disagree": 0}, "on_each_pair's_order": {"agree": 9, "disagree": 0, "too_close_to_tell": 1}}, "PBEsol against r²SCAN": {"on_each_member's_sign": {"agree": 5, "disagree": 0}, "on_each_pair's_order": {"agree": 9, "disagree": 0, "too_close_to_tell": 1}, "mean_difference": -0.126, "mean_absolute_difference_as_percent_of_the_mean_size": 9.4, "mean_absolute_difference_in_changes_between_members_as_percent_of_their_mean_size": 14.4}, "RPBE against r²SCAN": {"on_each_member's_sign": {"agree": 5, "disagree": 0}, "on_each_pair's_order": {"agree": 9, "disagree": 0, "too_close_to_tell": 1}, "mean_difference": 0.186, "mean_absolute_difference_as_percent_of_the_mean_size": 13.0, "mean_absolute_difference_in_changes_between_members_as_percent_of_their_mean_size": 18.1}}}]}